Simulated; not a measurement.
{"series": "Selective deposition: HfCp(OMe)₃ [(cyclopentadienyl)trimethoxohafnium] on a layer of each inhibitor on amorphous SiO₂ with 4.1 OH per nm²", "what_changes": "the inhibitor", "about": "These values are gathered from the members' own records, and the series may have further members that aren't given here. A pair of members is compared in the methods that have both. The methods disagree on it if two put it in opposite orders, each by more than any stated margin, and it's otherwise too close to tell if one is within that margin. Signs are counted likewise. A percentage is null where the mean size is within the margin. Agreement between methods doesn't show that they're right.", "quantities": [{"quantity": "the whole precursor's adsorption energy on the full layer, in eV", "methods_and_checks": ["Plane-wave PAW DFT on slabs in the DFT code. Learned potentials proposed the structures, r²SCAN+rVV10 converged them, and any other method is a single point on those. Energies have no zero-point terms. Each member has the fastest of its searched reactions, by transition-state theory at 250 °C and 10 Pa, so the sort can change along the series. A product can fall back until its by-product leaves, or until a further step uses it up, which is assumed to take a second. An H atom that splits off an arriving molecule on a metal is assumed not to return. The layer is one packing in a small periodic cell, on an ideal slab, and a missing molecule repeats in every cell. A real layer has a range of gaps, and boundaries and dirt, and can spread aside to make room. A co-reactant can also change it, as by hydrolysing a silane's remaining ligands. So these numbers don't say whether a real film grows. No barrier in a layer has been checked against a measurement. Forty cases on layers were searched again, from another seed and with twice the effort. In r²SCAN+rVV10, 76 bound states moved by 0.06 eV on average (5% of the binding), and three were lower by 0.2 to 0.9 eV. 126 reactions' tops moved by 0.15 eV (13% of their mean distance from the gas's level): 12 were lower by 0.2 to 1.3 eV, and 14 higher by 0.2 to 1.0. So the fastest rate at 250 °C moved over a hundredfold on 17 of 75 faces. Both searches share their potentials and their rules for sites, and can miss the same path. These are calculated steps on ideal slabs, and no forecast of whether or where a film grows, even where the methods agree. A rule that we built on such steps called 22 of 50 published cases of selective deposition rightly (44%), where always saying “no selectivity” gets 25."], "members": [{"member": "AcOH [acetic acid]", "r²SCAN+rVV10": -0.86, "rev-vdW-DF2": -0.65, "optB88-vdW": -1.03, "HSE06-D3(BJ)": -0.75, "ωB97M-V": -0.93}, {"member": "SiMe₂(NMe₂)₂ [bis(dimethylamino)dimethylsilane]", "r²SCAN+rVV10": -0.76, "rev-vdW-DF2": -0.61, "optB88-vdW": -1.04, "HSE06-D3(BJ)": -0.77, "ωB97M-V": -0.92}, {"member": "SiMe₃(NMe₂) [(dimethylamino)trimethylsilane]", "r²SCAN+rVV10": -0.74, "rev-vdW-DF2": -0.58, "optB88-vdW": -0.97, "HSE06-D3(BJ)": -0.77, "ωB97M-V": -0.85}], "agreement": {"margin": 0.1, "all methods": {"on_each_member's_sign": {"agree": 3, "disagree": 0}, "on_each_pair's_order": {"agree": 0, "disagree": 0, "too_close_to_tell": 3}}, "rev-vdW-DF2 against r²SCAN+rVV10": {"on_each_member's_sign": {"agree": 3, "disagree": 0}, "on_each_pair's_order": {"agree": 0, "disagree": 0, "too_close_to_tell": 3}, "mean_difference": 0.173, "mean_absolute_difference_as_percent_of_the_mean_size": 22.0, "mean_absolute_difference_in_changes_between_members_as_percent_of_their_mean_size": null}, "optB88-vdW against r²SCAN+rVV10": {"on_each_member's_sign": {"agree": 3, "disagree": 0}, "on_each_pair's_order": {"agree": 0, "disagree": 0, "too_close_to_tell": 3}, "mean_difference": -0.227, "mean_absolute_difference_as_percent_of_the_mean_size": 28.8, "mean_absolute_difference_in_changes_between_members_as_percent_of_their_mean_size": null}, "HSE06-D3(BJ) against r²SCAN+rVV10": {"on_each_member's_sign": {"agree": 3, "disagree": 0}, "on_each_pair's_order": {"agree": 0, "disagree": 0, "too_close_to_tell": 3}, "mean_difference": 0.0233, "mean_absolute_difference_as_percent_of_the_mean_size": 6.4, "mean_absolute_difference_in_changes_between_members_as_percent_of_their_mean_size": null}, "ωB97M-V against r²SCAN+rVV10": {"on_each_member's_sign": {"agree": 3, "disagree": 0}, "on_each_pair's_order": {"agree": 0, "disagree": 0, "too_close_to_tell": 3}, "mean_difference": -0.113, "mean_absolute_difference_as_percent_of_the_mean_size": 14.4, "mean_absolute_difference_in_changes_between_members_as_percent_of_their_mean_size": null}}}, {"quantity": "the energy of the fastest reaction's top on the full layer, from the reactants, in eV", "methods_and_checks": ["Plane-wave PAW DFT on slabs in the DFT code. Learned potentials proposed the structures, r²SCAN+rVV10 converged them, and any other method is a single point on those. Energies have no zero-point terms. Each member has the fastest of its searched reactions, by transition-state theory at 250 °C and 10 Pa, so the sort can change along the series. A product can fall back until its by-product leaves, or until a further step uses it up, which is assumed to take a second. An H atom that splits off an arriving molecule on a metal is assumed not to return. The layer is one packing in a small periodic cell, on an ideal slab, and a missing molecule repeats in every cell. A real layer has a range of gaps, and boundaries and dirt, and can spread aside to make room. A co-reactant can also change it, as by hydrolysing a silane's remaining ligands. So these numbers don't say whether a real film grows. No barrier in a layer has been checked against a measurement. Forty cases on layers were searched again, from another seed and with twice the effort. In r²SCAN+rVV10, 76 bound states moved by 0.06 eV on average (5% of the binding), and three were lower by 0.2 to 0.9 eV. 126 reactions' tops moved by 0.15 eV (13% of their mean distance from the gas's level): 12 were lower by 0.2 to 1.3 eV, and 14 higher by 0.2 to 1.0. So the fastest rate at 250 °C moved over a hundredfold on 17 of 75 faces. Both searches share their potentials and their rules for sites, and can miss the same path. These are calculated steps on ideal slabs, and no forecast of whether or where a film grows, even where the methods agree. A rule that we built on such steps called 22 of 50 published cases of selective deposition rightly (44%), where always saying “no selectivity” gets 25."], "members": [{"member": "AcOH [acetic acid]", "note": "O–H* + HfCp(OMe)₃ → O–Hf(C₅H₅)(OMe)₂* + MeOH.", "r²SCAN+rVV10": -0.42, "rev-vdW-DF2": -0.13, "optB88-vdW": -0.5, "HSE06-D3(BJ)": -0.16, "ωB97M-V": -0.44}, {"member": "SiMe₂(NMe₂)₂ [bis(dimethylamino)dimethylsilane]", "note": "O–H* + HfCp(OMe)₃ → O–Hf(C₅H₅)(OMe)₂* + MeOH.", "r²SCAN+rVV10": -0.15, "rev-vdW-DF2": 0.17, "optB88-vdW": -0.31, "HSE06-D3(BJ)": -0.01, "ωB97M-V": -0.3}, {"member": "SiMe₃(NMe₂) [(dimethylamino)trimethylsilane]", "note": "O–H* + HfCp(OMe)₃ → O–Hf(C₅H₅)(OMe)₂* + MeOH.", "r²SCAN+rVV10": 0.58, "rev-vdW-DF2": 0.89, "optB88-vdW": 0.47, "HSE06-D3(BJ)": 0.76, "ωB97M-V": 0.42}], "agreement": {"margin": 0.1, "all methods": {"on_each_member's_sign": {"agree": 2, "disagree": 1}, "on_each_pair's_order": {"agree": 3, "disagree": 0}}, "rev-vdW-DF2 against r²SCAN+rVV10": {"on_each_member's_sign": {"agree": 2, "disagree": 1}, "on_each_pair's_order": {"agree": 3, "disagree": 0}, "mean_difference": 0.307, "mean_absolute_difference_as_percent_of_the_mean_size": 80.0, "mean_absolute_difference_in_changes_between_members_as_percent_of_their_mean_size": 3.0}, "optB88-vdW against r²SCAN+rVV10": {"on_each_member's_sign": {"agree": 3, "disagree": 0}, "on_each_pair's_order": {"agree": 3, "disagree": 0}, "mean_difference": -0.117, "mean_absolute_difference_as_percent_of_the_mean_size": 30.4, "mean_absolute_difference_in_changes_between_members_as_percent_of_their_mean_size": 8.0}, "HSE06-D3(BJ) against r²SCAN+rVV10": {"on_each_member's_sign": {"agree": 2, "disagree": 0, "too_close_to_tell": 1}, "on_each_pair's_order": {"agree": 3, "disagree": 0}, "mean_difference": 0.193, "mean_absolute_difference_as_percent_of_the_mean_size": 50.4, "mean_absolute_difference_in_changes_between_members_as_percent_of_their_mean_size": 12.0}, "ωB97M-V against r²SCAN+rVV10": {"on_each_member's_sign": {"agree": 3, "disagree": 0}, "on_each_pair's_order": {"agree": 3, "disagree": 0}, "mean_difference": -0.11, "mean_absolute_difference_as_percent_of_the_mean_size": 28.7, "mean_absolute_difference_in_changes_between_members_as_percent_of_their_mean_size": 14.0}}}, {"quantity": "the whole precursor's adsorption energy on the layer with one molecule missing, in eV", "methods_and_checks": ["Plane-wave PAW DFT on slabs in the DFT code. Learned potentials proposed the structures, r²SCAN+rVV10 converged them, and any other method is a single point on those. Energies have no zero-point terms. Each member has the fastest of its searched reactions, by transition-state theory at 250 °C and 10 Pa, so the sort can change along the series. A product can fall back until its by-product leaves, or until a further step uses it up, which is assumed to take a second. An H atom that splits off an arriving molecule on a metal is assumed not to return. The layer is one packing in a small periodic cell, on an ideal slab, and a missing molecule repeats in every cell. A real layer has a range of gaps, and boundaries and dirt, and can spread aside to make room. A co-reactant can also change it, as by hydrolysing a silane's remaining ligands. So these numbers don't say whether a real film grows. No barrier in a layer has been checked against a measurement. Forty cases on layers were searched again, from another seed and with twice the effort. In r²SCAN+rVV10, 76 bound states moved by 0.06 eV on average (5% of the binding), and three were lower by 0.2 to 0.9 eV. 126 reactions' tops moved by 0.15 eV (13% of their mean distance from the gas's level): 12 were lower by 0.2 to 1.3 eV, and 14 higher by 0.2 to 1.0. So the fastest rate at 250 °C moved over a hundredfold on 17 of 75 faces. Both searches share their potentials and their rules for sites, and can miss the same path. These are calculated steps on ideal slabs, and no forecast of whether or where a film grows, even where the methods agree. A rule that we built on such steps called 22 of 50 published cases of selective deposition rightly (44%), where always saying “no selectivity” gets 25."], "members": [{"member": "AcOH [acetic acid]", "r²SCAN+rVV10": -1.16, "rev-vdW-DF2": -0.9, "optB88-vdW": -1.28, "HSE06-D3(BJ)": -1.04, "ωB97M-V": -1.29}, {"member": "SiMe₂(NMe₂)₂ [bis(dimethylamino)dimethylsilane]", "r²SCAN+rVV10": -0.89, "rev-vdW-DF2": -0.78, "optB88-vdW": -1.15, "HSE06-D3(BJ)": -0.95, "ωB97M-V": -0.98}, {"member": "SiMe₃(NMe₂) [(dimethylamino)trimethylsilane]", "r²SCAN+rVV10": -0.75, "rev-vdW-DF2": -0.6, "optB88-vdW": -0.98, "HSE06-D3(BJ)": -0.77, "ωB97M-V": -0.85}], "agreement": {"margin": 0.1, "all methods": {"on_each_member's_sign": {"agree": 3, "disagree": 0}, "on_each_pair's_order": {"agree": 2, "disagree": 0, "too_close_to_tell": 1}}, "rev-vdW-DF2 against r²SCAN+rVV10": {"on_each_member's_sign": {"agree": 3, "disagree": 0}, "on_each_pair's_order": {"agree": 3, "disagree": 0}, "mean_difference": 0.173, "mean_absolute_difference_as_percent_of_the_mean_size": 18.6, "mean_absolute_difference_in_changes_between_members_as_percent_of_their_mean_size": 36.6}, "optB88-vdW against r²SCAN+rVV10": {"on_each_member's_sign": {"agree": 3, "disagree": 0}, "on_each_pair's_order": {"agree": 3, "disagree": 0}, "mean_difference": -0.203, "mean_absolute_difference_as_percent_of_the_mean_size": 21.8, "mean_absolute_difference_in_changes_between_members_as_percent_of_their_mean_size": 34.1}, "HSE06-D3(BJ) against r²SCAN+rVV10": {"on_each_member's_sign": {"agree": 3, "disagree": 0}, "on_each_pair's_order": {"agree": 2, "disagree": 0, "too_close_to_tell": 1}, "mean_difference": 0.0133, "mean_absolute_difference_as_percent_of_the_mean_size": 7.1, "mean_absolute_difference_in_changes_between_members_as_percent_of_their_mean_size": 43.9}, "ωB97M-V against r²SCAN+rVV10": {"on_each_member's_sign": {"agree": 3, "disagree": 0}, "on_each_pair's_order": {"agree": 3, "disagree": 0}, "mean_difference": -0.107, "mean_absolute_difference_as_percent_of_the_mean_size": 11.4, "mean_absolute_difference_in_changes_between_members_as_percent_of_their_mean_size": 9.8}}}, {"quantity": "the energy of the fastest reaction's top on the layer with one molecule missing, from the reactants, in eV", "methods_and_checks": ["Plane-wave PAW DFT on slabs in the DFT code. Learned potentials proposed the structures, r²SCAN+rVV10 converged them, and any other method is a single point on those. Energies have no zero-point terms. Each member has the fastest of its searched reactions, by transition-state theory at 250 °C and 10 Pa, so the sort can change along the series. A product can fall back until its by-product leaves, or until a further step uses it up, which is assumed to take a second. An H atom that splits off an arriving molecule on a metal is assumed not to return. The layer is one packing in a small periodic cell, on an ideal slab, and a missing molecule repeats in every cell. A real layer has a range of gaps, and boundaries and dirt, and can spread aside to make room. A co-reactant can also change it, as by hydrolysing a silane's remaining ligands. So these numbers don't say whether a real film grows. No barrier in a layer has been checked against a measurement. Forty cases on layers were searched again, from another seed and with twice the effort. In r²SCAN+rVV10, 76 bound states moved by 0.06 eV on average (5% of the binding), and three were lower by 0.2 to 0.9 eV. 126 reactions' tops moved by 0.15 eV (13% of their mean distance from the gas's level): 12 were lower by 0.2 to 1.3 eV, and 14 higher by 0.2 to 1.0. So the fastest rate at 250 °C moved over a hundredfold on 17 of 75 faces. Both searches share their potentials and their rules for sites, and can miss the same path. These are calculated steps on ideal slabs, and no forecast of whether or where a film grows, even where the methods agree. A rule that we built on such steps called 22 of 50 published cases of selective deposition rightly (44%), where always saying “no selectivity” gets 25."], "members": [{"member": "AcOH [acetic acid]", "note": "O–H* + HfCp(OMe)₃ → O–Hf(C₅H₅)(OMe)₂* + MeOH.", "r²SCAN+rVV10": -0.62, "rev-vdW-DF2": -0.47, "optB88-vdW": -0.86, "HSE06-D3(BJ)": -0.63, "ωB97M-V": -0.64}, {"member": "SiMe₂(NMe₂)₂ [bis(dimethylamino)dimethylsilane]", "note": "O–H* + HfCp(OMe)₃ → O–Hf(C₅H₅)(OMe)₂* + MeOH.", "r²SCAN+rVV10": -0.63, "rev-vdW-DF2": -0.41, "optB88-vdW": -0.86, "HSE06-D3(BJ)": -0.61, "ωB97M-V": -0.74}, {"member": "SiMe₃(NMe₂) [(dimethylamino)trimethylsilane]", "note": "O–H* + HfCp(OMe)₃ → O–Hf(C₅H₅)(OMe)₂* + MeOH.", "r²SCAN+rVV10": -0.65, "rev-vdW-DF2": -0.42, "optB88-vdW": -0.82, "HSE06-D3(BJ)": -0.58, "ωB97M-V": -0.73}], "agreement": {"margin": 0.1, "all methods": {"on_each_member's_sign": {"agree": 3, "disagree": 0}, "on_each_pair's_order": {"agree": 0, "disagree": 0, "too_close_to_tell": 3}}, "rev-vdW-DF2 against r²SCAN+rVV10": {"on_each_member's_sign": {"agree": 3, "disagree": 0}, "on_each_pair's_order": {"agree": 0, "disagree": 0, "too_close_to_tell": 3}, "mean_difference": 0.2, "mean_absolute_difference_as_percent_of_the_mean_size": 31.6, "mean_absolute_difference_in_changes_between_members_as_percent_of_their_mean_size": null}, "optB88-vdW against r²SCAN+rVV10": {"on_each_member's_sign": {"agree": 3, "disagree": 0}, "on_each_pair's_order": {"agree": 0, "disagree": 0, "too_close_to_tell": 3}, "mean_difference": -0.213, "mean_absolute_difference_as_percent_of_the_mean_size": 33.7, "mean_absolute_difference_in_changes_between_members_as_percent_of_their_mean_size": null}, "HSE06-D3(BJ) against r²SCAN+rVV10": {"on_each_member's_sign": {"agree": 3, "disagree": 0}, "on_each_pair's_order": {"agree": 0, "disagree": 0, "too_close_to_tell": 3}, "mean_difference": 0.0267, "mean_absolute_difference_as_percent_of_the_mean_size": 5.3, "mean_absolute_difference_in_changes_between_members_as_percent_of_their_mean_size": null}, "ωB97M-V against r²SCAN+rVV10": {"on_each_member's_sign": {"agree": 3, "disagree": 0}, "on_each_pair's_order": {"agree": 0, "disagree": 0, "too_close_to_tell": 3}, "mean_difference": -0.07, "mean_absolute_difference_as_percent_of_the_mean_size": 11.1, "mean_absolute_difference_in_changes_between_members_as_percent_of_their_mean_size": null}}}]}